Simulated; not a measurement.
{"formula": "RaSrHfSnO6", "space_group": "F-43m", "property": "Bader charges", "method": {"name": "r²SCAN, with Bader's analysis of the density", "program": "our DFT code", "known_error": "In our tests on over 100 crystals, our DFT code's and VASP's mean charges of an element differed by 0.01 e in the median, and by about 0.3 e at most, in perchlorates, where our DFT code's match a calculation with all the electrons."}, "notes": ["A Bader charge is not an oxidation state: in a salt it's usually smaller, and in an alloy it also counts how the atoms share the space.", "Our own script averages the atoms' charges, and gives any maximum of the density on a bond between two like atoms of a non-metal or metalloid to those atoms.", "The values leave out spin–orbit coupling.", "The remaining notes are on the crystal's structure and ground state.", "Nearly all the compounds of Ra from which the hull is built are copies of like elements' compounds, so a missing competing phase is likelier than usual.", "The gap in r²SCAN is typically 20 to 30% too narrow, by our tests."], "structure": {"cell": {"a": 8.29}, "sites": [["Ra", "4a", 0, 0, 0], ["Sr", "4b", 0.5, 0.5, 0.5], ["Hf", "4c", 0.25, 0.25, 0.25], ["Sn", "4d", 0.75, 0.75, 0.75], ["O", "24g", 0.5006, 0.25, 0.25]], "relaxed_in": "r²SCAN", "starting_structure": "a guess, made by putting other elements into another crystal's structure, with its cell estimated from like compounds, by learned potentials and a fit to DFT's volumes"}, "values": {"mean_charges_e": {"Ra": 1.6, "Sr": 1.65, "Hf": 2.68, "Sn": 2.57, "O": -1.42}, "mean_basin_volumes_Å3": {"Ra": 23.6, "Sr": 17.5, "Hf": 9.7, "Sn": 9.6, "O": 13.7}}, "ground_state": {"method": "r²SCAN", "program": "our DFT code", "energy_above_hull_meV_per_atom": 26, "magnetic_order": "none"}, "run_times": {"this_property": ["Our DFT code, r²SCAN single point with Bader charges (10 atoms, 7×7×7 k-mesh): 20 s on 4 vCPUs (Intel Xeon)."]}}